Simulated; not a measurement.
{"material": "Fm-3m TiN(100) on I4₁/amd HfSiO₄(110)", "family": "metals on semiconductors and insulators", "design": {"substrate": "HfSiO4", "film": "TiN", "fit": 1}, "method": "One abrupt interface between two stoichiometric slabs in vacuum, at 0 K, with the film strained to the substrate. Indices are on the axes of each space group's standard setting. Each crystal was relaxed beforehand in r²SCAN+rVV10 in VASP. The learned potential PET-MAD ranked its faces and endings, and with D3 chose the arrangement, and but for magnetic metals and some other magnets set the film's thinning and inner displacements and each slab's far face, which DFT holds as they are. r²SCAN+rVV10 in our DFT code (PAW, 480 eV, dipole correction) relaxed up to 6 Å on each side of the interface, and the same atoms of each slab alone, for up to three pairs of endings. The values are those of the pair with the highest work of separation less the cost of its two cuts, which is the potential's less what the bare slabs gain in DFT. Band edges are those of the unstrained bulk crystals in HSE06, plus any spin–orbit shift from r²SCAN in VASP, lined up by the atoms' potentials in each slab's middle, and followed to the interface along any field there.", "check_against_measurements": {"summary": "The barriers were compared with published measurements on 249 pairs, whatever face was measured and with a pair's two barriers related by its measured gap, and were 0.45 eV off for electrons and 0.53 for holes (root mean square), with the largest misses on wide gaps. Their differences between two substrates under one metal beat predicting none, though for electrons only narrowly without the gaps of over 5 eV, but those between two metals on one substrate didn't: they were 0.44 eV off against 0.38, though 70% of those measured at 0.2 eV or more had the right sign. The works were compared with those of 62 pairs, mostly from liquid drops on ceramics or glass and then raised by 28% (the median by which the solid metals' calculated surface energies exceed their liquids' measured surface tensions), and were 0.76 J/m² too high on average, most of all on nitrides, SiC and diamond, and their differences were worse than predicting none (1.04 against 0.54 J/m²). The dipole is unchecked. Where two metals' barriers were calculated to differ by 0.65 eV or more, the measured difference was typically a third of that, so a ranking of metals is the calculation's, and may not hold in real contacts. The 25 electron barriers that were calculated at 0.6 eV or less, with 1.5 eV or more for holes, were 0.5 eV too low on average. About a fifth of the library was added after this comparison: most of its magnets, ordered alloys and semimetals, every crystal of over 24 atoms, and those with Pr, Nd or a noble gas. Eleven electron barriers with those metals, seven of them Cr's, were then 0.77 eV off, or 0.43 without Cr on BN, which was 2.2 eV too low. Three more were stopped unfinished.", "properties": {"electron barrier": {"bar": "missed, with an error in a change of substrate of 0.63 eV, against a bar of 0.40 and 1.31 for predicting no change", "least_change_taken_as_resolved": "0.65 eV"}, "hole barrier": {"bar": "missed, with an error in a change of substrate of 0.80 eV, against a bar of 0.40 and 1.71 for predicting no change", "least_change_taken_as_resolved": "0.8 eV"}}, "failed": {"a barrier's change between two metals on one substrate": "an error of 0.44 eV, against a bar of 0.40 and 0.38 for predicting no change", "work of separation": "an error in a change of 1.04 J/m², against a bar of 0.45 and 0.54 for predicting no change"}}, "known_limit": "Against measurements of liquid metals on crystals with a gap, this method's works of separation did worse than predicting no change. They are those of ideal, clean faces, and can be many times the measured ones, above all on diamond, SiC and nitrides.", "warnings": ["Nothing tests how far the two crystals would react in time, or whether this interface could be grown. Other faces, endings or oxygen contents can give very different values."], "substrate": {"formula": "HfSiO4", "space_group": "I4_1/amd", "lattice_lengths_A": [6.557, 6.557, 5.963], "face": "(110)", "cells_in_the_ending": 1, "outer_planes_before_relaxing": "O₂, HfSi at 0.9 Å, O₂ at 1.7 Å, O₂ at 2.3 Å", "on_the_relaxed_bare_face": "each element's outermost atom lies at a depth of 0.0 Å for O, 0.8 Å for Si and 1.0 Å for Hf", "hse06_gap_eV": 7.29, "r2scan_rvv10_gap_without_spin_orbit_coupling_eV": 6.06, "spin_orbit_coupling_included": true, "bare_ionisation_energy_eV": 9.47, "bare_electron_affinity_eV": 2.18}, "film": {"formula": "TiN", "space_group": "Fm-3m", "lattice_lengths_A": [4.233, 4.233, 4.233], "face": "(100)", "cells_in_the_ending": 1, "outer_planes_before_relaxing": "TiN, TiN at 2.1 Å", "on_the_relaxed_bare_face": "each element's outermost atom lies at a depth of 0.0 Å for N and 0.2 Å for Ti", "note": "The lattice lengths are the unstrained crystal's, and the bare levels the strained film's.", "bare_work_function_eV": 2.86}, "fit": "6 cells of TiN(100) on 2 of HfSiO₄(110), with [011] along [001], in 55.3 Å² and 168 atoms; the film is strained by +3.3% and −0.4% in the plane and −0.4% along its normal", "values": {"electron_barrier_eV": 1.75, "hole_barrier_eV": 5.54, "work_of_separation_J_per_m2": 1.03, "shortest_distance_across_A": 2.15, "interface_dipole_eV": -1.07}, "standard_errors": {}, "definitions": {"electron_barrier_eV": "The substrate's conduction edge less the Fermi level.", "hole_barrier_eV": "The Fermi level less the substrate's valence edge.", "work_of_separation_J_per_m2": "The energy to part the interface into two relaxed slabs, with the film still strained.", "shortest_distance_across_A": "The shortest distance between an atom of the substrate and one of the film.", "interface_dipole_eV": "How far joining raises the film's levels against the substrate's, from where a common vacuum level puts them."}, "search": ["the learned potential PET-MAD, with D3's dispersion, relaxed 32 placings, and has a work of separation of 1.25 J/m² for this one", "HfSiO₄ ends, before relaxing and in one cell of its face, in O₂, HfSi at 0.9 Å, O₂ at 1.7 Å, O₂ at 2.3 Å", "TiN ends, before relaxing and in one cell of its face, in TiN, TiN at 2.1 Å"], "other_endings": [], "bonding": "shortest distance across 2.15 Å (Ti–O, the film's atom first); contacts within 1.17 times their covalent radii and 0.7 Å of both atoms' shortest: Ti–O 7.2 per nm² at 2.15–2.17 Å, N–Hf 1.8 per nm² at 2.50 Å", "structure": {"cell_A": [[3.225, 5.015, 0.0], [-7.8, 5.015, 0.0], [0.0, 0.0, 44.8]], "symbols": "O O Hf Si O O O O Hf Si O O O O Hf Si O O O O Hf Si O O O O Hf Si O O O O Hf Si O O O O Hf Si O O O O Hf Si O O O O Hf Si O O O O Hf Si O O O O Hf Si O O O O Hf Si O O O O Hf Si O O O O Hf Si O O O O Hf Si O O O O Hf Si O O Ti N Ti N Ti N Ti N Ti N Ti N Ti N Ti N Ti N Ti N Ti N Ti N Ti N Ti N Ti N Ti N Ti N Ti N Ti N Ti N Ti N Ti N Ti N Ti N Ti N Ti N Ti N Ti N Ti N Ti N Ti N Ti N Ti N Ti N Ti N Ti N", "substrate_atoms": 96, "positions_from_the_learned_potential_A": [[-3.63, 6.09, 7.06], [-0.93, 3.93, 7.04], [-5.05, 5.01, 8.1], [-3.43, 7.52, 7.84], [-4.78, 7.23, 8.79], [0.19, 2.81, 8.81], [-6.48, 5.44, 9.49], [1.9, 4.59, 9.5], [1.61, 2.51, 10.31], [-2.29, 5.02, 10.34], [-0.13, 1.36, 11.2], [-4.44, 8.67, 11.19], [0.61, 3.65, 11.79], [-5.18, 6.38, 11.79], [-3.43, 7.52, 12.65], [-5.04, 5.02, 12.65], [-0.84, 4.57, 13.51], [-3.74, 5.46, 13.51], [-4.88, 7.96, 14.11], [0.31, 2.07, 14.11], [-2.29, 5.02, 14.97], [1.61, 2.51, 14.97], [1.47, 3.88, 15.83], [-6.05, 6.15, 15.83], [-3.29, 6.15, 16.43], [-1.28, 3.88, 16.43], [-5.04, 5.02, 17.29], [-3.43, 7.52, 17.29], [-4.74, 7.08, 18.14], [0.16, 2.95, 18.14], [-6.5, 5.46, 18.75], [1.92, 4.57, 18.75], [1.61, 2.51, 19.61], [-2.29, 5.02, 19.61], [-0.14, 1.35, 20.51], [-4.44, 8.68, 20.51], [0.58, 3.67, 21.09], [-5.16, 6.36, 21.09], [-3.41, 7.5, 21.92], [-5.01, 5.0, 21.95], [-0.88, 4.59, 22.81], [-3.7, 5.44, 22.81], [-4.87, 7.85, 23.4], [0.29, 2.18, 23.4], [-4.58, 10.03, 24.11], [1.61, 2.51, 24.32], [1.86, 3.87, 25.2], [-6.45, 6.16, 25.2], [-1.34, 1.08, 7.06], [-3.21, 8.94, 7.04], [0.47, 5.01, 8.1], [-1.14, 2.51, 7.84], [-2.49, 2.21, 8.79], [-2.1, 7.83, 8.81], [-0.97, 5.44, 9.49], [-3.61, 4.59, 9.5], [-3.9, 2.51, 10.31], [-0.0, 0.0, 10.34], [-2.42, 6.38, 11.2], [-2.15, 3.65, 11.19], [-4.91, 3.65, 11.79], [0.33, 6.38, 11.79], [-1.14, 2.51, 12.65], [0.47, 5.02, 12.65], [-6.35, 4.57, 13.51], [1.77, 5.46, 13.51], [-2.6, 2.95, 14.11], [-1.98, 7.08, 14.11], [3.22, 5.02, 14.97], [-3.9, 2.51, 14.97], [-4.04, 3.88, 15.83], [-0.54, 6.15, 15.83], [-1.0, 1.14, 16.43], [-3.57, 8.89, 16.43], [0.47, 5.02, 17.29], [-1.14, 2.51, 17.29], [-2.45, 2.07, 18.14], [-2.13, 7.96, 18.14], [-0.98, 5.46, 18.75], [-3.59, 4.57, 18.75], [-0.68, 7.52, 19.61], [3.22, 5.02, 19.61], [-2.41, 6.36, 20.5], [-2.16, 3.67, 20.5], [-4.89, 3.62, 21.14], [0.31, 6.41, 21.14], [-1.16, 2.53, 21.92], [0.43, 5.03, 21.95], [-6.32, 4.58, 22.82], [1.74, 5.45, 22.83], [-2.54, 2.91, 23.56], [-2.04, 7.12, 23.56], [-2.29, 5.01, 24.28], [-0.68, 7.52, 24.41], [-4.01, 3.99, 25.11], [-0.57, 6.03, 25.11], [-3.28, 9.19, 37.59], [-5.38, 8.78, 37.76], [2.42, 3.76, 35.61], [-3.28, 9.19, 35.62], [-3.28, 9.2, 33.53], [-5.38, 8.78, 33.51], [2.41, 3.77, 31.4], [-3.28, 9.19, 31.43], [-6.51, 4.19, 29.31], [2.42, 3.76, 29.31], [2.36, 3.78, 27.28], [-3.28, 9.15, 27.16], [-0.68, 7.52, 37.59], [-2.78, 7.1, 37.76], [-2.78, 7.1, 35.61], [-0.68, 7.52, 35.62], [-0.68, 7.52, 33.53], [-2.78, 7.1, 33.51], [-2.79, 7.1, 31.41], [-0.68, 7.52, 31.45], [-0.68, 7.52, 29.35], [-2.79, 7.1, 29.33], [-2.82, 7.11, 27.38], [-0.68, 7.52, 27.31], [1.92, 5.85, 37.59], [-0.18, 5.43, 37.76], [-0.18, 5.43, 35.61], [1.92, 5.85, 35.62], [1.92, 5.85, 33.53], [-0.18, 5.43, 33.51], [-0.19, 5.43, 31.4], [1.92, 5.85, 31.43], [1.92, 5.84, 29.31], [-0.19, 5.43, 29.29], [-0.19, 5.48, 27.22], [-1.3, 0.87, 27.16], [-4.89, 6.68, 37.59], [-6.99, 6.27, 37.76], [0.8, 1.25, 35.61], [-4.89, 6.68, 35.62], [-4.89, 6.69, 33.53], [-6.99, 6.27, 33.51], [-6.99, 6.26, 31.4], [-4.89, 6.68, 31.44], [-4.9, 6.67, 29.33], [0.8, 1.25, 29.31], [-6.95, 6.25, 27.28], [-4.86, 6.69, 27.24], [-2.29, 5.01, 37.59], [-4.39, 4.6, 37.76], [-4.4, 4.6, 35.61], [-2.29, 5.01, 35.62], [-2.29, 5.02, 33.53], [-4.39, 4.6, 33.51], [-4.4, 4.6, 31.4], [-2.29, 5.01, 31.42], [-2.29, 5.02, 29.3], [-4.39, 4.59, 29.29], [-4.39, 4.54, 27.22], [-2.29, 5.02, 27.05], [0.31, 3.34, 37.59], [-1.79, 2.93, 37.76], [-1.8, 2.92, 35.61], [0.31, 3.34, 35.62], [0.31, 3.34, 33.53], [-1.79, 2.92, 33.51], [-1.8, 2.93, 31.41], [0.31, 3.34, 31.44], [0.32, 3.36, 29.33], [-1.79, 2.92, 29.33], [-1.76, 2.91, 27.38], [0.27, 3.34, 27.24]], "relaxed_positions_A": [[-3.63, 6.09, 7.06], [-0.93, 3.93, 7.04], [-5.05, 5.01, 8.1], [-3.43, 7.52, 7.84], [-4.78, 7.23, 8.79], [0.19, 2.81, 8.81], [-6.48, 5.44, 9.49], [1.9, 4.59, 9.5], [1.61, 2.51, 10.31], [-2.29, 5.02, 10.34], [-0.13, 1.36, 11.2], [-4.44, 8.67, 11.19], [0.61, 3.65, 11.79], [-5.18, 6.38, 11.79], [-3.43, 7.52, 12.65], [-5.04, 5.02, 12.65], [-0.84, 4.57, 13.51], [-3.74, 5.46, 13.51], [-4.88, 7.96, 14.11], [0.31, 2.07, 14.11], [-2.29, 5.02, 14.97], [1.61, 2.51, 14.97], [1.47, 3.88, 15.83], [-6.05, 6.15, 15.83], [-3.29, 6.15, 16.43], [-1.28, 3.88, 16.43], [-5.04, 5.02, 17.29], [-3.43, 7.52, 17.29], [-4.74, 7.08, 18.14], [0.16, 2.95, 18.14], [-6.5, 5.46, 18.75], [1.92, 4.57, 18.75], [1.61, 2.51, 19.61], [-2.29, 5.02, 19.61], [-0.15, 1.37, 20.47], [-4.43, 8.66, 20.47], [0.59, 3.68, 21.05], [-5.17, 6.35, 21.05], [-3.4, 7.49, 21.93], [-5.0, 5.0, 21.94], [-0.88, 4.58, 22.78], [-3.69, 5.45, 22.78], [-4.86, 7.86, 23.35], [0.28, 2.17, 23.35], [-4.58, 10.03, 24.11], [1.61, 2.51, 24.25], [1.81, 3.89, 25.1], [-6.38, 6.14, 25.1], [-1.34, 1.08, 7.06], [-3.21, 8.94, 7.04], [0.47, 5.01, 8.1], [-1.14, 2.51, 7.84], [-2.49, 2.21, 8.79], [-2.1, 7.83, 8.81], [-0.97, 5.44, 9.49], [-3.61, 4.59, 9.5], [-3.9, 2.51, 10.31], [-0.0, 0.0, 10.34], [-2.42, 6.38, 11.2], [-2.15, 3.65, 11.19], [-4.91, 3.65, 11.79], [0.33, 6.38, 11.79], [-1.14, 2.51, 12.65], [0.47, 5.02, 12.65], [-6.35, 4.57, 13.51], [1.77, 5.46, 13.51], [-2.6, 2.95, 14.11], [-1.98, 7.08, 14.11], [3.22, 5.02, 14.97], [-3.9, 2.51, 14.97], [-4.04, 3.88, 15.83], [-0.54, 6.15, 15.83], [-1.0, 1.14, 16.43], [-3.57, 8.89, 16.43], [0.47, 5.02, 17.29], [-1.14, 2.51, 17.29], [-2.45, 2.07, 18.14], [-2.13, 7.96, 18.14], [-0.98, 5.46, 18.75], [-3.59, 4.57, 18.75], [-0.68, 7.52, 19.61], [3.22, 5.02, 19.61], [-2.42, 6.38, 20.46], [-2.16, 3.65, 20.46], [-4.87, 3.62, 21.1], [0.3, 6.41, 21.11], [-1.18, 2.54, 21.93], [0.43, 5.03, 21.94], [-6.33, 4.57, 22.78], [1.76, 5.46, 22.78], [-2.53, 2.93, 23.52], [-2.04, 7.1, 23.52], [-2.29, 5.01, 24.34], [-0.68, 7.52, 24.36], [-4.08, 4.01, 25.01], [-0.49, 6.03, 25.01], [-3.27, 9.19, 37.45], [-5.38, 8.78, 37.62], [2.42, 3.76, 35.47], [-3.27, 9.19, 35.49], [-3.28, 9.19, 33.39], [-5.38, 8.78, 33.37], [2.41, 3.77, 31.27], [-3.27, 9.19, 31.3], [-6.51, 4.19, 29.19], [2.42, 3.76, 29.19], [2.36, 3.79, 27.17], [-3.28, 9.15, 27.03], [-0.67, 7.52, 37.45], [-2.78, 7.1, 37.62], [-2.78, 7.1, 35.47], [-0.67, 7.52, 35.49], [-0.68, 7.52, 33.39], [-2.78, 7.1, 33.37], [-2.78, 7.1, 31.27], [-0.68, 7.52, 31.31], [-0.68, 7.52, 29.21], [-2.79, 7.1, 29.17], [-2.85, 7.11, 27.21], [-0.68, 7.52, 27.19], [1.93, 5.85, 37.45], [-0.18, 5.43, 37.62], [-0.18, 5.43, 35.47], [1.93, 5.85, 35.49], [1.92, 5.85, 33.39], [-0.18, 5.43, 33.37], [-0.19, 5.44, 31.27], [1.92, 5.86, 31.3], [1.93, 5.84, 29.19], [-0.18, 5.44, 29.15], [-0.16, 5.5, 27.09], [-1.3, 0.88, 27.03], [-4.89, 6.68, 37.45], [-6.99, 6.27, 37.62], [0.81, 1.25, 35.47], [-4.89, 6.68, 35.49], [-4.89, 6.69, 33.39], [-6.99, 6.27, 33.37], [-6.98, 6.26, 31.27], [-4.89, 6.68, 31.31], [-4.89, 6.68, 29.21], [0.81, 1.25, 29.19], [-6.93, 6.24, 27.17], [-4.87, 6.69, 27.14], [-2.29, 5.01, 37.45], [-4.39, 4.6, 37.62], [-4.39, 4.6, 35.47], [-2.29, 5.01, 35.49], [-2.29, 5.02, 33.39], [-4.39, 4.6, 33.37], [-4.39, 4.59, 31.27], [-2.29, 5.01, 31.28], [-2.29, 5.02, 29.15], [-4.39, 4.59, 29.15], [-4.41, 4.53, 27.09], [-2.29, 5.02, 26.84], [0.31, 3.34, 37.45], [-1.79, 2.92, 37.62], [-1.79, 2.92, 35.47], [0.31, 3.34, 35.49], [0.31, 3.34, 33.39], [-1.79, 2.92, 33.37], [-1.8, 2.93, 31.27], [0.31, 3.35, 31.31], [0.32, 3.35, 29.21], [-1.78, 2.93, 29.17], [-1.73, 2.92, 27.21], [0.29, 3.34, 27.14]], "largest_force_eV_per_A": 0.03}, "run_times": ["structure search with the learned potential PET-MAD and D3 (168 atoms): 299 s on 16 vCPUs (AMD EPYC).", "r²SCAN+rVV10 potentials and edges of a bulk crystal in our DFT code (12 atoms): 7 s on 16 vCPUs (AMD EPYC).", "HSE06 band edges of a bulk crystal in our DFT code (12 atoms): 29 s on 16 vCPUs (Intel Xeon).", "r²SCAN+rVV10 relaxation of a slab in our DFT code, 3 runs (72 to 168 atoms): 43 to 802 s each on 16 vCPUs (AMD EPYC).", "r²SCAN+rVV10 single point of a slab in our DFT code, 3 runs (72 to 168 atoms): 55 to 479 s each on 16 vCPUs (AMD EPYC)."]}